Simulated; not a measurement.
{"material": "amorphous Al₇₅Mg₁₉Si₆ oxide", "family": "silicate, aluminate and oxynitride glasses", "design": {"Al": 75, "Mg": 19, "Sr": 0, "La": 0, "Y": 0, "Sc": 0, "Ta": 0, "Ti": 0, "nitrogen": 0}, "nominal_atomic_percent": {"Al": 30.8, "Mg": 7.8, "Si": 2.46, "O": 58.93}, "method": "One small cell of this glass, which a learned potential quenched from the melt. r²SCAN in the DFT code relaxed the atoms without spin, in a cell whose volume the potential had set, and HSE06 was run on the result. A gap lies between a cell's highest filled and lowest empty levels at Γ, so tail and defect states count. The formation energy is from the elements' crystals and O₂ and N₂ molecules, with no correction. The quench is many orders of magnitude faster than any real melt's, and the glass has no hydrogen or pores, so a deposited film may be denser or lighter. This composition may crystallise or unmix when it is really melted.", "check_against_measurements": "None of these values has been checked against measurements.", "atoms_in_the_cell": {"Al": 24, "Mg": 6, "O": 46, "Si": 2}, "shows_crystalline_order": false, "formation_energy_ev_per_atom": -3.058, "r2scan_gap_ev": 4.14, "hse06_gap_ev": 5.218, "relaxation": {"converged": true, "steps": 4, "energy_change_ev": -0.048, "largest_force_left_ev_per_angstrom": 0.049}, "structure_from_the_learned_potential": {"cubic_cell_side_angstrom": 9.727, "positions_angstrom": {"Al": [[3.596, 8.032, 1.483], [4.551, 2.156, 3.336], [6.962, 8.184, 6.382], [9.086, 7.125, 0.393], [2.4, 7.932, 5.498], [0.33, 5.072, 2.572], [6.303, 6.214, 8.874], [1.886, 3.313, 4.408], [9.411, 0.341, 8.249], [4.46, 8.45, 8.127], [0.58, 3.1, 6.729], [8.456, 9.554, 2.86], [9.043, 5.109, 7.959], [6.292, 3.622, 8.461], [2.262, 0.46, 3.161], [0.744, 9.673, 1.002], [9.222, 2.967, 0.31], [2.807, 6.339, 3.498], [2.17, 5.507, 0.342], [1.368, 7.506, 7.922], [6.571, 0.833, 8.047], [8.169, 5.24, 5.188], [6.016, 3.244, 5.9], [9.55, 7.426, 4.726]], "Mg": [[4.226, 0.579, 5.836], [3.37, 5.077, 6.79], [6.551, 1.94, 1.138], [0.412, 0.605, 5.224], [8.483, 2.766, 3.54], [6.555, 8.558, 0.826]], "O": [[2.46, 9.367, 1.562], [4.969, 2.2, 5.01], [5.842, 7.413, 7.623], [8.863, 9.035, 4.502], [5.006, 0.267, 7.555], [0.776, 7.721, 6.243], [5.261, 5.044, 9.708], [0.309, 2.574, 4.771], [6.857, 2.363, 7.221], [9.437, 3.565, 1.982], [6.826, 8.547, 2.752], [7.53, 3.208, 0.049], [9.087, 5.864, 3.793], [7.319, 5.079, 8.017], [5.135, 4.255, 7.019], [7.904, 6.893, 5.689], [6.88, 0.45, 9.693], [4.715, 0.433, 3.025], [0.537, 0.62, 2.757], [9.689, 1.277, 0.068], [2.22, 3.565, 6.137], [7.553, 1.341, 2.721], [9.514, 6.692, 8.451], [5.053, 2.572, 9.353], [0.819, 8.862, 8.997], [2.513, 9.687, 4.894], [7.36, 6.908, 0.325], [5.072, 3.224, 2.066], [2.98, 8.294, 7.223], [0.517, 5.925, 1.049], [9.36, 4.613, 6.317], [0.252, 3.733, 8.572], [2.782, 2.164, 3.399], [1.875, 4.771, 3.419], [9.118, 8.552, 1.442], [2.377, 6.085, 8.429], [4.662, 8.189, 0.136], [2.879, 3.936, 0.557], [0.374, 1.355, 7.033], [2.941, 6.432, 1.643], [7.878, 9.43, 7.377], [4.342, 7.721, 3.109], [3.306, 6.385, 5.231], [5.734, 8.872, 5.198], [1.49, 7.515, 3.852], [7.176, 3.9, 4.735]], "Si": [[5.487, 8.812, 3.587], [4.461, 3.729, 0.599]]}}, "structure_relaxed_by_dft": {"cubic_cell_side_angstrom": 9.727, "positions_angstrom": {"Al": [[3.599, 8.031, 1.483], [4.539, 2.164, 3.335], [6.953, 8.186, 6.386], [9.085, 7.128, 0.387], [2.399, 7.934, 5.488], [0.327, 5.068, 2.573], [6.311, 6.2, 8.868], [1.863, 3.313, 4.405], [9.428, 0.338, 8.253], [4.461, 8.447, 8.124], [0.606, 3.099, 6.731], [8.438, 9.559, 2.862], [9.051, 5.106, 7.952], [6.306, 3.617, 8.464], [2.26, 0.46, 3.16], [0.736, 9.684, 1.012], [9.23, 2.974, 0.315], [2.792, 6.356, 3.5], [2.166, 5.495, 0.335], [1.365, 7.501, 7.915], [6.568, 0.826, 8.058], [8.167, 5.243, 5.201], [6.026, 3.236, 5.909], [9.545, 7.435, 4.724]], "Mg": [[4.204, 0.603, 5.846], [3.39, 5.078, 6.782], [6.557, 1.94, 1.13], [0.409, 0.607, 5.227], [8.481, 2.763, 3.547], [6.549, 8.546, 0.822]], "O": [[2.457, 9.362, 1.564], [4.96, 2.216, 5.007], [5.839, 7.405, 7.625], [8.855, 9.042, 4.5], [5.012, 0.261, 7.546], [0.78, 7.729, 6.238], [5.261, 5.027, 9.68], [0.299, 2.575, 4.786], [6.867, 2.352, 7.231], [9.454, 3.549, 1.998], [6.815, 8.55, 2.75], [7.541, 3.211, 0.048], [9.086, 5.864, 3.8], [7.329, 5.07, 8.005], [5.141, 4.237, 7.026], [7.91, 6.899, 5.703], [6.877, 0.443, 9.697], [4.703, 0.44, 3.021], [0.532, 0.62, 2.76], [9.669, 1.273, 0.073], [2.235, 3.577, 6.12], [7.554, 1.35, 2.718], [9.519, 6.688, 8.449], [5.072, 2.563, 9.351], [0.827, 8.855, 9.007], [2.505, 9.692, 4.898], [7.361, 6.902, 0.32], [5.07, 3.214, 2.057], [2.977, 8.293, 7.219], [0.514, 5.918, 1.047], [9.389, 4.624, 6.312], [0.258, 3.734, 8.575], [2.772, 2.17, 3.396], [1.87, 4.785, 3.428], [9.11, 8.558, 1.44], [2.38, 6.085, 8.43], [4.659, 8.179, 0.134], [2.882, 3.932, 0.568], [0.399, 1.349, 7.038], [2.936, 6.435, 1.639], [7.881, 9.43, 7.376], [4.324, 7.736, 3.114], [3.306, 6.392, 5.227], [5.718, 8.879, 5.191], [1.482, 7.53, 3.853], [7.192, 3.891, 4.749]], "Si": [[5.474, 8.82, 3.582], [4.466, 3.717, 0.583]]}}, "run_times": ["a learned potential's quench at 7 K/ps in LAMMPS, 4 melts to a run, 4 runs (397 to 402 atoms): 3,719 to 5,230 s each on 4 vCPUs (AMD EPYC).", "a learned potential's quench of 6 small cells in LAMMPS (78 atoms): 343 s on 4 vCPUs (AMD EPYC).", "r²SCAN relaxation, 6 runs (78 atoms): 10 to 30 s each on 16 vCPUs (AMD EPYC, Intel Xeon).", "r²SCAN single point, 6 runs (78 atoms): 5 to 10 s each on 16 vCPUs (AMD EPYC).", "HSE06 single point, 6 runs (78 atoms): 11 to 23 s each on 16 vCPUs (AMD EPYC, Intel Xeon)."]}